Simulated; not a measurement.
{"material": "P4/nmm TmOI(001) on P4/nmm BaHfN₂(001)", "family": "junctions of semiconductors and insulators", "design": {"substrate": "BaHfN2", "film": "TmOI", "fit": 1}, "method": "One abrupt interface between two stoichiometric slabs in vacuum, at 0 K, with the film strained to the substrate. Indices are on the axes of each space group's standard setting. Each crystal was relaxed beforehand in r²SCAN+rVV10 in VASP. The learned potential PET-MAD ranked its faces and endings, and with D3 chose the arrangement, and but for magnetic metals and some other magnets set the film's thinning and inner displacements and each slab's far face, which DFT holds as they are. r²SCAN+rVV10 in our DFT code (PAW, 480 eV, dipole correction) relaxed up to 6 Å on each side of the interface, and the same atoms of each slab alone, for up to three pairs of endings. The values are those of the pair with the highest work of separation less the cost of its two cuts, which is the potential's less what the bare slabs gain in DFT. Band edges are those of the unstrained bulk crystals in HSE06, plus any spin–orbit shift from r²SCAN in VASP, lined up by the atoms' potentials in each slab's middle, and followed to the interface along any field there.", "check_against_measurements": {"summary": "The valence offsets were compared with published measurements on 103 pairs, whatever face was measured, and the conduction offsets on 40, many of them derived from measured gaps. They were 0.91 and 0.93 eV off (root mean square). Half of the valence offsets were within 0.38 eV, but 19 missed by over 1 eV, and the worst by 3.9 eV. Sorted afterwards, those with a face that is said to be made neutral by a partly filled plane, or with a warning of a field, did no better than predicting no change, and those with a gap of over 6 eV were about 1.2 eV off. The work and the dipole are unchecked. About a fifth of the library was added after this comparison: most of its magnets, ordered alloys and semimetals, every crystal of over 24 atoms, and those with Pr, Nd or a noble gas.", "properties": {"valence offset": {"bar": "missed, with a mean error in a change of 0.92 eV, against a bar of 0.35 and 1.76 for predicting no change", "least_change_taken_as_resolved": "0.95 eV"}, "conduction offset": {"bar": "missed, with a mean error in a change of 0.70 eV, against a bar of 0.35 and 1.42 for predicting no change", "least_change_taken_as_resolved": "0.95 eV"}}}, "known_limit": "Where our DFT code holds a lanthanide's 4f shell in the core, it uses pslibrary's PAW files with an added f projector. That projector was set by agreement with VASP, so a repeat in VASP isn't wholly independent.", "warnings": ["The 4f electrons of Tm are held in the core, as for a trivalent atom, by pslibrary's PAW files with an added f projector that was set by agreement with VASP.", "Nothing tests how far the two crystals would react in time, or whether this interface could be grown. Other faces, endings or oxygen contents can give very different values."], "substrate": {"formula": "BaHfN2", "space_group": "P4/nmm", "lattice_lengths_A": [4.123, 4.123, 8.356], "face": "(001)", "cells_in_the_ending": 1, "outer_planes_before_relaxing": "BaN, Hf at 2.2 Å, N₂ at 2.9 Å", "on_the_relaxed_bare_face": "each element's outermost atom lies at a depth of 0.0 Å for Ba, 0.3 Å for N and 2.2 Å for Hf", "hse06_gap_eV": 2.14, "r2scan_rvv10_gap_without_spin_orbit_coupling_eV": 1.6, "spin_orbit_coupling_included": true, "bare_ionisation_energy_eV": 2.51, "bare_electron_affinity_eV": 0.37}, "film": {"formula": "TmOI", "space_group": "P4/nmm", "lattice_lengths_A": [3.853, 3.853, 9.14], "face": "(001)", "cells_in_the_ending": 1, "outer_planes_before_relaxing": "I, Tm at 1.9 Å, O₂ at 3.0 Å", "on_the_relaxed_bare_face": "each element's outermost atom lies at a depth of 0.0 Å for I, 1.9 Å for Tm and 3.0 Å for O", "note": "The lattice lengths are the unstrained crystal's, and the bare levels the strained film's.", "hse06_gap_eV": 4.01, "r2scan_rvv10_gap_without_spin_orbit_coupling_eV": 3.72, "spin_orbit_coupling_included": true, "bare_ionisation_energy_eV": 6.16, "bare_electron_affinity_eV": 2.15}, "fit": "5 cells of TmOI(001) on 4 of BaHfN₂(001), with [2-10] along [100], in 68.0 Å² and 156 atoms; the film is strained by −4.3% and −4.3% in the plane and +4.4% along its normal", "values": {"valence_offset_eV": -3.2, "conduction_offset_eV": -1.33, "work_of_separation_J_per_m2": 0.29, "shortest_distance_across_A": 3.67, "interface_dipole_eV": 0.45, "alignment": "staggered (type II), with the lower conduction edge in TmOI and the higher valence edge in BaHfN₂"}, "standard_errors": {}, "definitions": {"valence_offset_eV": "The film's valence edge less the substrate's.", "conduction_offset_eV": "The film's conduction edge less the substrate's.", "work_of_separation_J_per_m2": "The energy to part the interface into two relaxed slabs, with the film still strained.", "shortest_distance_across_A": "The shortest distance between an atom of the substrate and one of the film.", "interface_dipole_eV": "How far joining raises the film's levels against the substrate's, from where a common vacuum level puts them."}, "search": ["the learned potential PET-MAD, with D3's dispersion, relaxed 32 placings, and has a work of separation of 0.58 J/m² for this one", "BaHfN₂ ends, before relaxing and in one cell of its face, in BaN, Hf at 2.2 Å, N₂ at 2.9 Å", "TmOI ends, before relaxing and in one cell of its face, in I, Tm at 1.9 Å, O₂ at 3.0 Å", "the potential has no spin, and was given Y in place of Tm"], "other_endings": [], "bonding": "shortest distance across 3.67 Å (I–Ba, the film's atom first); contacts within 1.17 times their covalent radii and 0.7 Å of both atoms' shortest: I–Ba 5.9 per nm² at 3.67–4.02 Å", "structure": {"cell_A": [[8.246, 0.0, 0.0], [0.0, 8.246, 0.0], [0.0, 0.0, 56.0]], "symbols": "Ba N Hf N N Hf N Ba Ba N Hf N N Hf N Ba Ba N Hf N N Hf N Ba Ba N Hf N N Hf N Ba Ba N Hf N N Hf N Ba Ba N Hf N N Hf N Ba Ba N Hf N N Hf N Ba Ba N Hf N N Hf N Ba Ba N Hf N N Hf N Ba Ba N Hf N N Hf N Ba Ba N Hf N N Hf N Ba Ba N Hf N N Hf N Ba I Tm O O Tm I I Tm O O Tm I I Tm O O Tm I I Tm O O Tm I I Tm O O Tm I I Tm O O Tm I I Tm O O Tm I I Tm O O Tm I I Tm O O Tm I I Tm O O Tm I", "substrate_atoms": 96, "positions_from_the_learned_potential_A": [[0.0, 2.06, 6.92], [2.05, 8.24, 7.27], [2.06, 8.24, 9.24], [0.0, 8.24, 9.96], [2.06, 2.06, 9.96], [0.0, 2.06, 10.67], [0.0, 2.06, 12.65], [2.06, 0.0, 12.86], [0.0, 2.06, 15.4], [2.06, 0.0, 15.61], [2.06, 0.0, 17.59], [0.0, 0.0, 18.31], [2.06, 2.06, 18.31], [0.0, 2.06, 19.02], [0.0, 2.06, 21.0], [2.06, 0.0, 21.22], [0.0, 2.06, 23.75], [2.06, 0.0, 23.97], [2.06, 0.0, 25.95], [0.0, 0.0, 26.63], [2.06, 2.07, 26.65], [0.01, 2.06, 27.39], [0.01, 2.09, 29.34], [2.03, 8.06, 29.89], [0.0, 6.18, 6.92], [2.05, 4.12, 7.27], [2.06, 4.12, 9.24], [0.0, 4.12, 9.96], [2.06, 6.18, 9.96], [0.0, 6.18, 10.67], [0.0, 6.18, 12.65], [2.06, 4.12, 12.86], [0.0, 6.18, 15.4], [2.06, 4.12, 15.61], [2.06, 4.12, 17.59], [0.0, 4.12, 18.31], [2.06, 6.18, 18.31], [0.0, 6.18, 19.02], [0.0, 6.18, 21.0], [2.06, 4.12, 21.22], [0.0, 6.18, 23.75], [2.06, 4.12, 23.97], [2.06, 4.13, 25.96], [8.24, 4.12, 26.66], [2.06, 6.19, 26.64], [0.0, 6.2, 27.39], [8.23, 6.25, 29.34], [2.09, 3.93, 29.79], [4.13, 2.06, 6.92], [6.18, 8.24, 7.27], [6.18, 8.24, 9.24], [4.12, 8.24, 9.96], [6.19, 2.06, 9.96], [4.12, 2.06, 10.67], [4.12, 2.06, 12.65], [6.18, 0.0, 12.86], [4.12, 2.06, 15.4], [6.18, 0.0, 15.61], [6.18, 0.0, 17.59], [4.12, 0.0, 18.31], [6.18, 2.06, 18.31], [4.12, 2.06, 19.02], [4.12, 2.06, 21.0], [6.18, 0.0, 21.22], [4.12, 2.06, 23.75], [6.18, 0.0, 23.97], [6.19, 8.24, 25.95], [4.12, 8.24, 26.63], [6.19, 2.06, 26.65], [4.13, 2.05, 27.38], [4.16, 2.1, 29.33], [6.17, 0.04, 29.82], [4.13, 6.18, 6.92], [6.18, 4.12, 7.27], [6.18, 4.12, 9.24], [4.12, 4.12, 9.96], [6.19, 6.18, 9.96], [4.12, 6.18, 10.67], [4.12, 6.18, 12.65], [6.18, 4.12, 12.86], [4.12, 6.18, 15.4], [6.18, 4.12, 15.61], [6.18, 4.12, 17.59], [4.12, 4.12, 18.31], [6.18, 6.18, 18.31], [4.12, 6.18, 19.02], [4.12, 6.18, 21.0], [6.18, 4.12, 21.22], [4.12, 6.18, 23.75], [6.18, 4.12, 23.97], [6.19, 4.12, 25.95], [4.12, 4.12, 26.65], [6.19, 6.18, 26.65], [4.11, 6.19, 27.38], [4.1, 6.21, 29.33], [6.2, 4.16, 29.7], [0.61, 2.79, 49.08], [3.09, 1.97, 47.12], [2.26, 3.61, 45.94], [1.44, 1.14, 45.94], [0.61, 2.79, 44.77], [3.08, 1.97, 42.83], [0.61, 2.79, 39.43], [3.08, 1.97, 37.51], [2.26, 3.62, 36.31], [1.44, 1.14, 36.31], [0.62, 2.79, 35.17], [3.07, 1.96, 33.12], [2.26, 7.74, 49.08], [4.74, 6.91, 47.12], [3.91, 0.32, 45.94], [3.09, 6.09, 45.94], [2.26, 7.74, 44.77], [4.73, 6.91, 42.83], [2.26, 7.74, 39.43], [4.73, 6.91, 37.51], [3.91, 0.31, 36.31], [3.08, 6.09, 36.31], [2.26, 7.74, 35.17], [4.74, 6.91, 33.14], [5.56, 1.14, 49.08], [8.04, 0.32, 47.12], [7.21, 1.97, 45.94], [6.39, 7.74, 45.94], [5.56, 1.14, 44.77], [8.03, 0.32, 42.83], [5.56, 1.14, 39.43], [8.03, 0.32, 37.5], [7.21, 1.96, 36.3], [6.38, 7.73, 36.31], [5.55, 1.13, 35.17], [8.03, 0.31, 33.13], [7.21, 6.09, 49.08], [1.44, 5.26, 47.12], [0.61, 6.91, 45.94], [8.03, 4.44, 45.94], [7.21, 6.09, 44.77], [1.44, 5.27, 42.83], [7.21, 6.09, 39.43], [1.43, 5.27, 37.5], [0.61, 6.91, 36.3], [8.03, 4.44, 36.3], [7.2, 6.09, 35.17], [1.43, 5.28, 33.16], [3.91, 4.44, 49.08], [6.39, 3.62, 47.12], [5.56, 5.26, 45.94], [4.74, 2.79, 45.94], [3.91, 4.44, 44.77], [6.38, 3.62, 42.83], [3.91, 4.44, 39.43], [6.38, 3.61, 37.5], [5.55, 5.26, 36.31], [4.73, 2.79, 36.3], [3.9, 4.44, 35.17], [6.39, 3.59, 33.2]], "relaxed_positions_A": [[0.0, 2.06, 6.92], [2.05, 8.24, 7.27], [2.06, 8.24, 9.24], [0.0, 8.24, 9.96], [2.06, 2.06, 9.96], [0.0, 2.06, 10.67], [0.0, 2.06, 12.65], [2.06, 0.0, 12.86], [0.0, 2.06, 15.4], [2.06, 0.0, 15.61], [2.06, 0.0, 17.59], [0.0, 0.0, 18.31], [2.06, 2.06, 18.31], [0.0, 2.06, 19.02], [0.0, 2.06, 21.0], [2.06, 0.0, 21.22], [0.0, 2.06, 23.75], [2.06, 0.0, 23.97], [2.06, -0.0, 25.95], [0.0, -0.0, 26.65], [2.06, 2.06, 26.65], [0.01, 2.05, 27.38], [0.01, 2.06, 29.34], [2.05, 8.17, 29.72], [0.0, 6.18, 6.92], [2.05, 4.12, 7.27], [2.06, 4.12, 9.24], [0.0, 4.12, 9.96], [2.06, 6.18, 9.96], [0.0, 6.18, 10.67], [0.0, 6.18, 12.65], [2.06, 4.12, 12.86], [0.0, 6.18, 15.4], [2.06, 4.12, 15.61], [2.06, 4.12, 17.59], [0.0, 4.12, 18.31], [2.06, 6.18, 18.31], [0.0, 6.18, 19.02], [0.0, 6.18, 21.0], [2.06, 4.12, 21.22], [0.0, 6.18, 23.75], [2.06, 4.12, 23.97], [2.06, 4.12, 25.95], [8.25, 4.12, 26.67], [2.06, 6.18, 26.65], [0.0, 6.19, 27.38], [8.24, 6.21, 29.34], [2.08, 4.05, 29.66], [4.13, 2.06, 6.92], [6.18, 8.24, 7.27], [6.18, 8.24, 9.24], [4.12, 8.24, 9.96], [6.19, 2.06, 9.96], [4.12, 2.06, 10.67], [4.12, 2.06, 12.65], [6.18, 0.0, 12.86], [4.12, 2.06, 15.4], [6.18, 0.0, 15.61], [6.18, 0.0, 17.59], [4.12, 0.0, 18.31], [6.18, 2.06, 18.31], [4.12, 2.06, 19.02], [4.12, 2.06, 21.0], [6.18, 0.0, 21.22], [4.12, 2.06, 23.75], [6.18, 0.0, 23.97], [6.19, 8.24, 25.95], [4.12, 8.24, 26.65], [6.19, 2.06, 26.66], [4.12, 2.05, 27.38], [4.13, 2.06, 29.34], [6.18, 0.01, 29.68], [4.13, 6.18, 6.92], [6.18, 4.12, 7.27], [6.18, 4.12, 9.24], [4.12, 4.12, 9.96], [6.19, 6.18, 9.96], [4.12, 6.18, 10.67], [4.12, 6.18, 12.65], [6.18, 4.12, 12.86], [4.12, 6.18, 15.4], [6.18, 4.12, 15.61], [6.18, 4.12, 17.59], [4.12, 4.12, 18.31], [6.18, 6.18, 18.31], [4.12, 6.18, 19.02], [4.12, 6.18, 21.0], [6.18, 4.12, 21.22], [4.12, 6.18, 23.75], [6.18, 4.12, 23.97], [6.18, 4.12, 25.95], [4.12, 4.12, 26.66], [6.19, 6.18, 26.66], [4.12, 6.18, 27.38], [4.1, 6.19, 29.34], [6.2, 4.14, 29.59], [0.61, 2.8, 48.94], [3.08, 1.97, 46.98], [2.26, 3.62, 45.8], [1.43, 1.15, 45.8], [0.61, 2.8, 44.63], [3.08, 1.97, 42.69], [0.61, 2.8, 39.29], [3.08, 1.97, 37.38], [2.26, 3.62, 36.26], [1.43, 1.15, 36.25], [0.61, 2.79, 35.13], [3.07, 1.97, 33.18], [2.26, 7.74, 48.94], [4.73, 6.92, 46.98], [3.91, 0.32, 45.8], [3.08, 6.09, 45.8], [2.26, 7.74, 44.63], [4.73, 6.92, 42.69], [2.26, 7.74, 39.29], [4.73, 6.92, 37.38], [3.9, 0.32, 36.26], [3.08, 6.1, 36.25], [2.26, 7.75, 35.13], [4.73, 6.92, 33.18], [5.56, 1.15, 48.94], [8.03, 0.32, 46.98], [7.2, 1.97, 45.8], [6.38, 7.74, 45.8], [5.55, 1.15, 44.63], [8.03, 0.32, 42.69], [5.55, 1.15, 39.29], [8.03, 0.32, 37.38], [7.2, 1.97, 36.25], [6.38, 7.74, 36.26], [5.55, 1.14, 35.13], [8.03, 0.32, 33.18], [7.21, 6.09, 48.94], [1.43, 5.27, 46.98], [0.61, 6.92, 45.8], [8.03, 4.45, 45.8], [7.2, 6.1, 44.63], [1.43, 5.27, 42.69], [7.2, 6.09, 39.29], [1.43, 5.27, 37.38], [0.61, 6.92, 36.25], [8.03, 4.45, 36.25], [7.2, 6.1, 35.13], [1.43, 5.28, 33.2], [3.91, 4.44, 48.94], [6.38, 3.62, 46.98], [5.56, 5.27, 45.8], [4.73, 2.8, 45.8], [3.9, 4.45, 44.63], [6.38, 3.62, 42.69], [3.91, 4.45, 39.29], [6.38, 3.62, 37.37], [5.55, 5.27, 36.25], [4.73, 2.79, 36.25], [3.9, 4.45, 35.13], [6.38, 3.61, 33.22]], "largest_force_eV_per_A": 0.039}, "notes_on_the_results": {"warnings": ["In the slab of TmOI, the elements' potentials have shifted from the bulk's by amounts that differ by 0.40 eV, and their mean places its edges."]}, "run_times": ["structure search with the learned potential PET-MAD and D3 (156 atoms): 289 s on 16 vCPUs (AMD EPYC).", "r²SCAN+rVV10 potentials and edges of a bulk crystal in our DFT code, 2 runs (6 to 8 atoms): 6 s each on 16 vCPUs (AMD EPYC).", "HSE06 band edges of a bulk crystal in our DFT code (8 atoms): 8 s on 16 vCPUs (Intel Xeon).", "HSE06 band edges of a bulk crystal in our DFT code (6 atoms): 29 s on 16 vCPUs (AMD EPYC).", "r²SCAN+rVV10 relaxation of a slab in our DFT code, 3 runs (60 to 156 atoms): 74 to 1,400 s each on 16 vCPUs (Intel Xeon).", "r²SCAN+rVV10 single point of a slab in our DFT code, 3 runs (60 to 156 atoms): 40 to 2,911 s each on 16 vCPUs (Intel Xeon)."]}